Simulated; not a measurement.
{"formula": "Sr2ZnO3", "space_group": "Pnma", "property": "band gap", "method": {"name": "HSE06, without phonons or spin–orbit coupling, but for the values that name the coupling", "program": "dft"}, "structure": {"cell": {"a": 7.223, "b": 3.485, "c": 13.917}, "sites": [["Sr", "4c", 0.0911, 0.25, 0.2175], ["Sr", "4c", 0.2197, 0.25, 0.9514], ["Zn", "4c", 0.1122, 0.25, 0.6248], ["O", "4c", 0.0195, 0.25, 0.4], ["O", "4c", 0.1656, 0.25, 0.7667], ["O", "4c", 0.3631, 0.25, 0.571]], "relaxed_in": "r²SCAN", "starting_structure": "a guess, made by putting other elements into another crystal's structure, and relaxing or resizing it with learned potentials"}, "values": {"band_gap_eV": 4.3, "gap_type": "direct", "valence_top_at": "Γ", "conduction_bottom_at": "Γ", "least_direct_gap_eV": 4.3, "band_gap_with_spin_orbit_eV": 4.29}, "ground_state": {"method": "r²SCAN", "program": "dft", "energy_above_hull_meV_per_atom": 6, "band_gap_eV": 3.29, "magnetic_order": "none"}, "notes_on_the_results": {"notes": ["The gap with spin–orbit coupling is HSE06's, less the 0.01 eV that the coupling takes from the gap in r²SCAN on this structure."], "on_the_method": {"known_error": "In our tests on crystals other than halides to which it gave 4 to 6 eV, HSE06 missed 14 measured band gaps by 0.4 eV on average, nearly always too narrow, and 28 edges of absorption by as much, either way."}}, "run_times": {"this_property": ["HSE06 single point (24 atoms, 24 k-points): 78 s on 16 vCPUs (AMD EPYC).", "r²SCAN+SOC single point with band energies (24 atoms, 30 k-points, with a search for the band edges): 7.7 min on 16 vCPUs (AMD EPYC).", "Together these used 2.4 vCPU-hours.", "Of these, the runs added for a study of the band edges with spin–orbit coupling used 2.0 vCPU-hours."]}}